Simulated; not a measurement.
{"series": "Reactions of Nb(CH3)3Cl2 in the gas: abstraction at Nb–Cl", "what_changes": "the other molecule", "about": "These values are gathered from the members' own records, and the series may have further members that aren't given here. A pair of members is compared in the methods that have both. The methods disagree on it if two put it in opposite orders, each by more than any stated margin, and it's otherwise too close to tell if one is within that margin. Signs are counted likewise. A percentage is null where the mean size is within the margin. Agreement between methods doesn't show that they're right.", "quantities": [{"quantity": "the reaction's enthalpy at 298 K, in kJ/mol", "methods_and_checks": ["Single points in def2-TZVPD in PySCF, on ωB97X-D3(BJ) structures (or in a few cases ωB97X-V's) that the learned potential OrbMol-v2 proposed, with harmonic thermal terms. Each is one reaction of free molecules in the gas, which was listed by rule, and the pair may react faster in another way. Against measurements on small molecules, ωB97M-V missed three of our five marks. Its reaction enthalpies are off by 7 kJ/mol on average (8%) in 27 cases with no transition metal, which passed, and by 20 (24%) in 14 with one, which missed. Its 16 rates of abstraction are off threefold on average, which passed. Its 12 other rates are off twentyfold, and their changes between like cases by 106%, which missed. The worst are its only two of transition metals: Ti(NMe2)4 with NH3 is ten million times too slow, for no known reason, and Fe(CO)4 with H2, which changes spin, 20,000 times too fast. Its 20 activation energies are off by 7 kJ/mol (42%), which missed. In that order CCSD(T), which lacks that Ti case, is off by 6%, 16%, elevenfold, eightfold and 21%. Four more cases have no calculated rate. Nearly all the rates are of silanes and germanes, and none is of Mo, W, Ru, Rh or Ir, nor of an exchange between centres, a silylation, an addition to an oxo or a transfer of O."], "members": [{"member": "Nb(CH3)3Cl2 + CH3 → Nb(CH3)3Cl + CH3Cl", "ωB97M-V": 9.4, "PW6B95-D3(BJ)": 20.3, "PBE0-D3(BJ)": 21.1, "r²SCAN-D4": 56.0}, {"member": "Nb(CH3)3Cl2 + H → Nb(CH3)3Cl + HCl", "ωB97M-V": -66.9, "PW6B95-D3(BJ)": -53.6, "PBE0-D3(BJ)": -50.9, "r²SCAN-D4": -35.1}, {"member": "Nb(CH3)3Cl2 + SiCl3 → Nb(CH3)3Cl + SiCl4", "ωB97M-V": -99.8, "PW6B95-D3(BJ)": -75.0, "PBE0-D3(BJ)": -74.4, "r²SCAN-D4": -52.2}, {"member": "Nb(CH3)3Cl2 + SiH3 → Nb(CH3)3Cl + SiH3Cl", "ωB97M-V": -97.3, "PW6B95-D3(BJ)": -79.5, "PBE0-D3(BJ)": -75.0, "r²SCAN-D4": -52.4}], "agreement": {"margin": 4.0, "all methods": {"on_each_member's_sign": {"agree": 4, "disagree": 0}, "on_each_pair's_order": {"agree": 5, "disagree": 0, "too_close_to_tell": 1}}, "PW6B95-D3(BJ) against ωB97M-V": {"on_each_member's_sign": {"agree": 4, "disagree": 0}, "on_each_pair's_order": {"agree": 5, "disagree": 0, "too_close_to_tell": 1}, "mean_difference": 16.7, "mean_absolute_difference_as_percent_of_the_mean_size": 24.4, "mean_absolute_difference_in_changes_between_members_as_percent_of_their_mean_size": 12.9}, "PBE0-D3(BJ) against ωB97M-V": {"on_each_member's_sign": {"agree": 4, "disagree": 0}, "on_each_pair's_order": {"agree": 5, "disagree": 0, "too_close_to_tell": 1}, "mean_difference": 18.8, "mean_absolute_difference_as_percent_of_the_mean_size": 27.6, "mean_absolute_difference_in_changes_between_members_as_percent_of_their_mean_size": 13.2}, "r²SCAN-D4 against ωB97M-V": {"on_each_member's_sign": {"agree": 4, "disagree": 0}, "on_each_pair's_order": {"agree": 5, "disagree": 0, "too_close_to_tell": 1}, "mean_difference": 42.7, "mean_absolute_difference_as_percent_of_the_mean_size": 62.5, "mean_absolute_difference_in_changes_between_members_as_percent_of_their_mean_size": 13.7}}}, {"quantity": "the enthalpy of the fastest path's highest saddle over the free reactants at 298 K, in kJ/mol", "methods_and_checks": ["Single points in def2-TZVPD in PySCF, on ωB97X-D3(BJ) structures (or in a few cases ωB97X-V's) that the learned potential OrbMol-v2 proposed, with harmonic thermal terms. Each is one reaction of free molecules in the gas, which was listed by rule, and the pair may react faster in another way. Against measurements on small molecules, ωB97M-V missed three of our five marks. Its reaction enthalpies are off by 7 kJ/mol on average (8%) in 27 cases with no transition metal, which passed, and by 20 (24%) in 14 with one, which missed. Its 16 rates of abstraction are off threefold on average, which passed. Its 12 other rates are off twentyfold, and their changes between like cases by 106%, which missed. The worst are its only two of transition metals: Ti(NMe2)4 with NH3 is ten million times too slow, for no known reason, and Fe(CO)4 with H2, which changes spin, 20,000 times too fast. Its 20 activation energies are off by 7 kJ/mol (42%), which missed. In that order CCSD(T), which lacks that Ti case, is off by 6%, 16%, elevenfold, eightfold and 21%. Four more cases have no calculated rate. Nearly all the rates are of silanes and germanes, and none is of Mo, W, Ru, Rh or Ir, nor of an exchange between centres, a silylation, an addition to an oxo or a transfer of O."], "members": [{"member": "Nb(CH3)3Cl2 + CH3 → Nb(CH3)3Cl + CH3Cl", "ωB97M-V": 65.5, "PW6B95-D3(BJ)": 47.5, "PBE0-D3(BJ)": 45.9, "r²SCAN-D4": 45.6}, {"member": "Nb(CH3)3Cl2 + H → Nb(CH3)3Cl + HCl", "ωB97M-V": 30.6, "PW6B95-D3(BJ)": 17.4, "PBE0-D3(BJ)": 12.2, "r²SCAN-D4": -0.9}], "agreement": {"margin": 4.0, "all methods": {"on_each_member's_sign": {"agree": 1, "disagree": 0, "too_close_to_tell": 1}, "on_each_pair's_order": {"agree": 1, "disagree": 0}}, "PW6B95-D3(BJ) against ωB97M-V": {"on_each_member's_sign": {"agree": 2, "disagree": 0}, "on_each_pair's_order": {"agree": 1, "disagree": 0}, "mean_difference": -15.6, "mean_absolute_difference_as_percent_of_the_mean_size": 32.5, "mean_absolute_difference_in_changes_between_members_as_percent_of_their_mean_size": 13.8}, "PBE0-D3(BJ) against ωB97M-V": {"on_each_member's_sign": {"agree": 2, "disagree": 0}, "on_each_pair's_order": {"agree": 1, "disagree": 0}, "mean_difference": -19.0, "mean_absolute_difference_as_percent_of_the_mean_size": 39.5, "mean_absolute_difference_in_changes_between_members_as_percent_of_their_mean_size": 3.4}, "r²SCAN-D4 against ωB97M-V": {"on_each_member's_sign": {"agree": 1, "disagree": 0, "too_close_to_tell": 1}, "on_each_pair's_order": {"agree": 1, "disagree": 0}, "mean_difference": -25.7, "mean_absolute_difference_as_percent_of_the_mean_size": 53.5, "mean_absolute_difference_in_changes_between_members_as_percent_of_their_mean_size": 33.2}}}]}